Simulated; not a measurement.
{"formula": "La4As3O4", "space_group": "Amm2", "property": "Bader charges", "method": {"name": "r²SCAN, with Bader's analysis of the density", "program": "our DFT code", "known_error": "In our tests on over 100 crystals, our DFT code's and VASP's mean charges of an element differed by 0.01 e in the median, and by about 0.3 e at most, in perchlorates, where our DFT code's match a calculation with all the electrons."}, "notes": ["Sites are numbered by element in the order of the structure's list, and are given only where an element's atoms differ by 0.05 e or more.", "A Bader charge is not an oxidation state: in a salt it's usually smaller, and in an alloy it also counts how the atoms share the space.", "Our own script averages the atoms' charges, and gives any maximum of the density on a bond between two like atoms of a non-metal or metalloid to those atoms.", "Electrons between the atoms, as in an electride, count as an atom's unless the density has a maximum there."], "structure": {"cell": {"a": 8.21, "b": 4.137, "c": 13.882}, "sites": [["La", "2a", 0, 0, 0], ["La", "2b", 0.5, 0, 0.0103], ["La", "4c", 0.2418, 0, 0.678], ["As", "2a", 0, 0, 0.2995], ["As", "4c", 0.2633, 0, 0.3721], ["O", "2a", 0, 0, 0.5864], ["O", "2b", 0.5, 0, 0.6015], ["O", "4c", 0.2503, 0, 0.094]], "relaxed_in": "r²SCAN", "starting_structure": "a guess, made by putting other elements into another crystal's structure, and relaxing or resizing it with learned potentials"}, "values": {"mean_charges_e": {"La": 2.01, "As": -0.87, "O": -1.36}, "charges_of_unlike_sites_e": {"As1": -0.6, "As2": -1.0}, "mean_basin_volumes_Å3": {"La": 20.5, "As": 32.5, "O": 14.1}}, "ground_state": {"method": "r²SCAN", "program": "our DFT code", "energy_above_hull_meV_per_atom": 0, "magnetic_order": "none"}, "run_times": {"this_property": ["Our DFT code, r²SCAN single point with Bader charges (11 atoms, 400 k-points): 91 s on 4 vCPUs (AMD EPYC)."]}}